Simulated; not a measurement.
{"series": "Si in conducting carbides, between the sites", "what_changes": "the host", "about": "These values are gathered from the members' own records, and the series may have further members that aren't given here. A pair of members is compared in the methods that have both. The methods disagree on it if two put it in opposite orders, each by more than any stated margin, and it's otherwise too close to tell if one is within that margin. Signs are counted likewise. A percentage is null where the mean size is within the margin. Agreement between methods doesn't show that they're right.", "quantities": [{"quantity": "the solution energy from the guest's element, in eV", "methods_and_checks": [{"for": ["TiC", "Ti₂AlC", "V₂AlC", "ZrC", "NbC", "Mo₂C", "hexagonal MoC", "HfC", "TaC", "Ta₂AlC", "Ta₂C", "WC", "W₂C"], "about": "Calculated in the DFT code at 0 K, at r²SCAN's structures, which began from a learned potential's search. The other methods are single points. These solution energies haven't been checked against measurements."}, {"for": ["VC"], "about": "The other methods are single points. These solution energies haven't been checked against measurements."}], "members": [{"member": "TiC", "r²SCAN": 5.2, "PBEsol": 5.24, "RPBE": 5.02, "optB86b-vdW": 5.32}, {"member": "Ti₂AlC", "r²SCAN": 0.15, "PBEsol": 0.0, "RPBE": 0.23, "optB86b-vdW": 0.08}, {"member": "VC"}, {"member": "V₂AlC", "r²SCAN": 3.11, "PBEsol": 2.86, "RPBE": 2.87, "optB86b-vdW": 2.83}, {"member": "ZrC", "r²SCAN": 4.82, "PBEsol": 4.81, "RPBE": 4.78, "optB86b-vdW": 5.0}, {"member": "NbC", "note": "Its own record lists a doubt.", "r²SCAN": 6.04, "PBEsol": 6.05, "RPBE": 5.95, "optB86b-vdW": 6.14}, {"member": "Mo₂C", "r²SCAN": 3.59, "PBEsol": 3.49, "RPBE": 3.55, "optB86b-vdW": 3.51}, {"member": "hexagonal MoC", "r²SCAN": 4.5, "PBEsol": 4.48, "RPBE": 4.53, "optB86b-vdW": 4.6}, {"member": "HfC", "r²SCAN": 5.62, "PBEsol": 5.57, "RPBE": 5.48, "optB86b-vdW": 5.73}, {"member": "TaC", "r²SCAN": 7.43, "PBEsol": 7.27, "RPBE": 7.25, "optB86b-vdW": 7.36}, {"member": "Ta₂AlC", "r²SCAN": 2.02, "PBEsol": 1.68, "RPBE": 1.9, "optB86b-vdW": 1.79}, {"member": "Ta₂C", "note": "In its lowest form the guest has taken a host atom's site, and pushed that atom out.", "r²SCAN": 4.04, "PBEsol": 3.42, "RPBE": 3.74, "optB86b-vdW": 3.58}, {"member": "WC", "r²SCAN": 5.55, "PBEsol": 5.53, "RPBE": 5.57, "optB86b-vdW": 5.67}, {"member": "W₂C", "r²SCAN": 4.13, "PBEsol": 3.87, "RPBE": 4.02, "optB86b-vdW": 3.88}]}, {"quantity": "the migration barrier as an interstitial, along the easiest direction, in eV", "methods_and_checks": [{"for": ["TiC", "Ti₂AlC", "V₂AlC", "ZrC", "NbC", "Mo₂C", "hexagonal MoC", "HfC", "TaC", "Ta₂AlC", "Ta₂C", "WC", "W₂C"], "about": "Calculated in the DFT code at 0 K, at r²SCAN's structures, which began from a learned potential's search. The other methods are single points. Interstitials' barriers in compounds haven't been checked against measurements."}, {"for": ["VC"], "about": "The other methods are single points. Interstitials' barriers in compounds haven't been checked against measurements."}], "members": [{"member": "TiC", "r²SCAN": 2.79, "PBEsol": 2.61, "RPBE": 2.58, "optB86b-vdW": 2.58}, {"member": "Ti₂AlC", "r²SCAN": 0.3, "PBEsol": 0.25, "RPBE": 0.24, "optB86b-vdW": 0.23}, {"member": "VC"}, {"member": "V₂AlC", "r²SCAN": 0.38, "PBEsol": 0.35, "RPBE": 0.34, "optB86b-vdW": 0.34}, {"member": "ZrC", "r²SCAN": 2.26, "PBEsol": 2.17, "RPBE": 2.1, "optB86b-vdW": 2.09}, {"member": "NbC", "note": "Its own record lists a doubt.", "r²SCAN": 3.04, "PBEsol": 3.0, "RPBE": 2.85, "optB86b-vdW": 2.91}, {"member": "Mo₂C", "r²SCAN": 1.53, "PBEsol": 1.49, "RPBE": 1.45, "optB86b-vdW": 1.47}, {"member": "hexagonal MoC", "r²SCAN": 2.16, "PBEsol": 1.7, "RPBE": 1.78, "optB86b-vdW": 1.84}, {"member": "HfC", "r²SCAN": 2.49, "PBEsol": 2.35, "RPBE": 2.3, "optB86b-vdW": 2.28}, {"member": "TaC", "r²SCAN": 3.04, "PBEsol": 3.01, "RPBE": 2.85, "optB86b-vdW": 2.91}, {"member": "Ta₂AlC", "r²SCAN": 0.43, "PBEsol": 0.39, "RPBE": 0.39, "optB86b-vdW": 0.38}, {"member": "Ta₂C", "note": "In its lowest form the guest has taken a host atom's site, and pushed that atom out.", "r²SCAN": 3.5, "PBEsol": 3.61, "RPBE": 3.28, "optB86b-vdW": 3.53}, {"member": "WC", "r²SCAN": 2.95, "PBEsol": 2.43, "RPBE": 2.51, "optB86b-vdW": 2.55}, {"member": "W₂C", "r²SCAN": 1.25, "PBEsol": 1.31, "RPBE": 1.18, "optB86b-vdW": 1.23}]}]}